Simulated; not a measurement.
{"series": "Adsorption of the methylaluminium chlorides on Si₀.₅Ge₀.₅(100), with OH on each dimer's Si and H on its Ge, on alternate sides of the row", "what_changes": "the number of Cl", "about": "These values are gathered from the members' own records, and the series may have further members that aren't given here. A pair of members is compared in the methods that have both. The methods disagree on it if two put it in opposite orders, each by more than any stated margin, and it's otherwise too close to tell if one is within that margin. Signs are counted likewise. A percentage is null where the mean size is within the margin. Agreement between methods doesn't show that they're right.", "quantities": [{"quantity": "adsorption energy, in eV", "methods_and_checks": ["Plane-wave PAW DFT, with one adsorbate in a periodic slab's cell. A learned potential proposed the poses, r²SCAN+rVV10 relaxed the best, and the other functionals took its lowest structure, which they relaxed again on metals and left as it was elsewhere, so another form may be lower in them. Each value is for the lowest structure found in which the adsorbate stays whole, counted from the clean slab and the free adsorbate, and is negative for binding. A member that reacted in every start, or in effect in its lowest structure, is missing. Reactions weren't searched for and no barrier was calculated, so a member with no remark on a lower product may be only metastable too. Members can also differ in their cell, as each one's coverage shows, and unlike surfaces in their slab's thickness and in how fully they're ended."], "members": [{"member": "AlMe3", "note": "0.8 per nm²; Al bonded to the surface's O at 1.97 Å; counted from the monomer, though its vapour can be largely dimers; the search also met a lower product of a reaction, at -1.72 eV in r²SCAN+rVV10; its class is unchecked against measurements", "r²SCAN+rVV10": -1.42, "rev-vdW-DF2": -1.24, "RPBE-D3": -1.17, "HSE06-D3": -1.44, "ωB97M-V": -1.44}, {"member": "AlMe2Cl", "note": "0.8 per nm²; Al bonded to the surface's O at 1.92 Å, hydrogen-bonded; counted from the monomer, though its vapour can be largely dimers; its class is unchecked against measurements", "r²SCAN+rVV10": -1.6, "rev-vdW-DF2": -1.43, "RPBE-D3": -1.35, "HSE06-D3": -1.65, "ωB97M-V": -1.64}, {"member": "AlCl3", "note": "0.8 per nm²; Al bonded to the surface's O at 1.85 Å, hydrogen-bonded; counted from the monomer, though its vapour can be largely dimers; its class is unchecked against measurements", "r²SCAN+rVV10": -1.89, "rev-vdW-DF2": -1.71, "RPBE-D3": -1.62, "HSE06-D3": -1.99, "ωB97M-V": -1.96}], "agreement": {"margin": 0.05, "all methods": {"on_each_member's_sign": {"agree": 3, "disagree": 0}, "on_each_pair's_order": {"agree": 3, "disagree": 0}}, "rev-vdW-DF2 against r²SCAN+rVV10": {"on_each_member's_sign": {"agree": 3, "disagree": 0}, "on_each_pair's_order": {"agree": 3, "disagree": 0}, "mean_difference": 0.177, "mean_absolute_difference_as_percent_of_the_mean_size": 10.8, "mean_absolute_difference_in_changes_between_members_as_percent_of_their_mean_size": 2.1}, "RPBE-D3 against r²SCAN+rVV10": {"on_each_member's_sign": {"agree": 3, "disagree": 0}, "on_each_pair's_order": {"agree": 3, "disagree": 0}, "mean_difference": 0.257, "mean_absolute_difference_as_percent_of_the_mean_size": 15.7, "mean_absolute_difference_in_changes_between_members_as_percent_of_their_mean_size": 4.3}, "HSE06-D3 against r²SCAN+rVV10": {"on_each_member's_sign": {"agree": 3, "disagree": 0}, "on_each_pair's_order": {"agree": 3, "disagree": 0}, "mean_difference": -0.0567, "mean_absolute_difference_as_percent_of_the_mean_size": 3.5, "mean_absolute_difference_in_changes_between_members_as_percent_of_their_mean_size": 17.0}, "ωB97M-V against r²SCAN+rVV10": {"on_each_member's_sign": {"agree": 3, "disagree": 0}, "on_each_pair's_order": {"agree": 3, "disagree": 0}, "mean_difference": -0.0433, "mean_absolute_difference_as_percent_of_the_mean_size": 2.6, "mean_absolute_difference_in_changes_between_members_as_percent_of_their_mean_size": 10.6}}}]}